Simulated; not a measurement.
{"series": "Local modes of C_O–Sr_Hf(-1) across hosts", "what_changes": "the host", "about": "These values are gathered from the members' own records, and the series may have further members that aren't given here. A pair of members is compared in the methods that have both. The methods disagree on it if two put it in opposite orders, each by more than any stated margin, and it's otherwise too close to tell if one is within that margin. Signs are counted likewise. A percentage is null where the mean size is within the margin. Agreement between methods doesn't show that they're right.", "quantities": [{"quantity": "the harmonic wavenumber of the highest local vibrational mode of the defect's light atoms and their neighbours, in cm⁻¹", "methods_and_checks": ["Plane-wave PAW DFT in VASP, by finite displacements, in cells of 64 to 224 sites. Each method relaxes the defect itself, on one fixed lattice. A mode counts as local only outside the host's phonon bands, so a defect with none may still vibrate faster than one whose mode lies in a gap between them. Another method's value is for the mode that is highest in r²SCAN, though it may not be that method's own highest. It's r²SCAN's value times their ratio, which may be from a smaller cell or fewer k-points. A small v is a vacancy. For modes of heavier atoms, r²SCAN passed a check against 45 measured lines in semiconductors, with none in an oxide. It found no mode for one. Its harmonic values of the rest were 2.0% off on average and 9% at worst, and its changes between defects in one host were 8% off, with the right sign in 269 of the 270 that were over 3%. HSE06 was about 2% off, and PBEsol and RPBE 3 to 4% too low."], "members": [{"member": "Hf₀.₅Zr₀.₅O₂ in hafnia's polar orthorhombic form, with Hf and Zr in alternate (001) planes", "note": "In r²SCAN it lies 12% above the host's phonon bands. The light atom with the largest share is C (58%), which is nearest to O at 1.47 Å and Hf at 2.15 Å.", "r²SCAN": 877.0, "RPBE": 861.0}, {"member": "monoclinic HfO₂", "note": "In r²SCAN it lies 6% above the host's phonon bands. The light atom with the largest share is C (72%), which is nearest to O at 1.48 Å and Hf at 2.15 Å.", "r²SCAN": 873.0, "HSE06": 913.0, "PBEsol": 897.0, "RPBE": 871.0}, {"member": "polar orthorhombic HfO₂", "note": "In r²SCAN it lies 13% above the host's phonon bands. The light atom with the largest share is C (64%), which is nearest to O at 1.47 Å and Hf at 2.15 Å.", "r²SCAN": 892.0, "HSE06": 941.0, "PBEsol": 907.0}], "agreement": {"margin": 10.0, "all methods": {"on_each_member's_sign": {"agree": 3, "disagree": 0}, "on_each_pair's_order": {"agree": 0, "disagree": 0, "too_close_to_tell": 2}}, "RPBE against r²SCAN": {"on_each_member's_sign": {"agree": 2, "disagree": 0}, "on_each_pair's_order": {"agree": 0, "disagree": 0, "too_close_to_tell": 1}, "mean_difference": -9.0, "mean_absolute_difference_as_percent_of_the_mean_size": 1.0, "mean_absolute_difference_in_changes_between_members_as_percent_of_their_mean_size": null}, "HSE06 against r²SCAN": {"on_each_member's_sign": {"agree": 2, "disagree": 0}, "on_each_pair's_order": {"agree": 1, "disagree": 0}, "mean_difference": 44.5, "mean_absolute_difference_as_percent_of_the_mean_size": 5.0, "mean_absolute_difference_in_changes_between_members_as_percent_of_their_mean_size": 47.4}, "PBEsol against r²SCAN": {"on_each_member's_sign": {"agree": 2, "disagree": 0}, "on_each_pair's_order": {"agree": 0, "disagree": 0, "too_close_to_tell": 1}, "mean_difference": 19.5, "mean_absolute_difference_as_percent_of_the_mean_size": 2.2, "mean_absolute_difference_in_changes_between_members_as_percent_of_their_mean_size": 47.4}}}]}